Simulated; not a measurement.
{"series": "Ordered monolayers: R–SH → RS* + H*; bare wurtzite ZnO(10-10); 2.98 molecules per nm²", "what_changes": "the tail", "about": "These values are gathered from the members' own records, and the series may have further members that aren't given here. A pair of members is compared in the methods that have both. The methods disagree on it if two put it in opposite orders, each by more than any stated margin, and it's otherwise too close to tell if one is within that margin. Signs are counted likewise. A percentage is null where the mean size is within the margin. Agreement between methods doesn't show that they're right.", "quantities": [{"quantity": "the energy of the equation, per molecule, in eV", "methods_and_checks": ["Plane-wave PAW DFT in VASP 6.6.1, at 0 K with no vibrations. rev-vdW-DF2 relaxed the structures, and r²SCAN+rVV10, optB88-vdW and BEEF-vdW are single points on those. These calculations missed our marks against measured monolayers, as their changes of work function are off by 69 to 87%, mostly too negative, and their energies are unchecked. A second, harder search of 55 random layers found a packing over 0.1 eV lower for 3 of them, by up to 0.3 eV (16%). It moved their changes of work function, which depend strongly on the packing, by about 0.14 eV (12%) on average, and by up to 1.6 eV."], "members": [{"member": "R = ethyl", "rev-vdW-DF2": -2.01, "r²SCAN+rVV10": -2.18, "optB88-vdW": -2.13, "BEEF-vdW": -1.85}, {"member": "R = butyl", "rev-vdW-DF2": -2.18, "r²SCAN+rVV10": -2.35, "optB88-vdW": -2.36, "BEEF-vdW": -1.96}, {"member": "R = 1H,1H,2H,2H-perfluorohexyl", "rev-vdW-DF2": -2.32, "r²SCAN+rVV10": -2.57, "optB88-vdW": -2.65, "BEEF-vdW": -2.21}, {"member": "R = pentafluorophenyl", "rev-vdW-DF2": -2.25, "r²SCAN+rVV10": -2.53, "optB88-vdW": -2.49, "BEEF-vdW": -2.09}, {"member": "R = phenyl", "rev-vdW-DF2": -2.27, "r²SCAN+rVV10": -2.47, "optB88-vdW": -2.47, "BEEF-vdW": -2.03}, {"member": "R = benzyl", "rev-vdW-DF2": -2.29, "r²SCAN+rVV10": -2.49, "optB88-vdW": -2.5, "BEEF-vdW": -2.03}, {"member": "R = octyl", "rev-vdW-DF2": -2.49, "r²SCAN+rVV10": -2.67, "optB88-vdW": -2.81, "BEEF-vdW": -2.21}, {"member": "R = 1H,1H,2H,2H-perfluorodecyl", "rev-vdW-DF2": -2.56, "r²SCAN+rVV10": -2.86, "optB88-vdW": -3.1, "BEEF-vdW": -2.6}, {"member": "R = 11-aminoundecyl", "rev-vdW-DF2": -2.83, "r²SCAN+rVV10": -3.04, "optB88-vdW": -3.28, "BEEF-vdW": -2.4}, {"member": "R = 11-hydroxyundecyl", "rev-vdW-DF2": -2.79, "r²SCAN+rVV10": -2.99, "optB88-vdW": -3.24, "BEEF-vdW": -2.43}, {"member": "R = undec-10-enyl", "rev-vdW-DF2": -2.69, "r²SCAN+rVV10": -2.9, "optB88-vdW": -3.1, "BEEF-vdW": -2.28}, {"member": "R = undecyl", "rev-vdW-DF2": -2.73, "r²SCAN+rVV10": -2.92, "optB88-vdW": -3.16, "BEEF-vdW": -2.37}, {"member": "R = 12,12,12-trifluorododecyl", "rev-vdW-DF2": -2.85, "r²SCAN+rVV10": -3.06, "optB88-vdW": -3.33, "BEEF-vdW": -2.53}, {"member": "R = biphenyl-4-yl", "rev-vdW-DF2": -2.65, "r²SCAN+rVV10": -2.86, "optB88-vdW": -2.98, "BEEF-vdW": -2.36}, {"member": "R = dodecyl", "rev-vdW-DF2": -2.82, "r²SCAN+rVV10": -3.01, "optB88-vdW": -3.27, "BEEF-vdW": -2.44}, {"member": "R = octadecyl", "rev-vdW-DF2": -3.32, "r²SCAN+rVV10": -3.53, "optB88-vdW": -4.0, "BEEF-vdW": -2.75}], "agreement": {"margin": 0.1, "all methods": {"on_each_member's_sign": {"agree": 16, "disagree": 0}, "on_each_pair's_order": {"agree": 84, "disagree": 5, "too_close_to_tell": 31}}, "r²SCAN+rVV10 against rev-vdW-DF2": {"on_each_member's_sign": {"agree": 16, "disagree": 0}, "on_each_pair's_order": {"agree": 94, "disagree": 0, "too_close_to_tell": 26}, "mean_difference": -0.211, "mean_absolute_difference_as_percent_of_the_mean_size": 8.2, "mean_absolute_difference_in_changes_between_members_as_percent_of_their_mean_size": 9.9}, "optB88-vdW against rev-vdW-DF2": {"on_each_member's_sign": {"agree": 16, "disagree": 0}, "on_each_pair's_order": {"agree": 95, "disagree": 0, "too_close_to_tell": 25}, "mean_difference": -0.364, "mean_absolute_difference_as_percent_of_the_mean_size": 14.2, "mean_absolute_difference_in_changes_between_members_as_percent_of_their_mean_size": 45.3}, "BEEF-vdW against rev-vdW-DF2": {"on_each_member's_sign": {"agree": 16, "disagree": 0}, "on_each_pair's_order": {"agree": 84, "disagree": 5, "too_close_to_tell": 31}, "mean_difference": 0.282, "mean_absolute_difference_as_percent_of_the_mean_size": 11.2, "mean_absolute_difference_in_changes_between_members_as_percent_of_their_mean_size": 43.1}}}, {"quantity": "the change of work function, in eV", "methods_and_checks": ["Plane-wave PAW DFT in VASP 6.6.1, at 0 K with no vibrations. rev-vdW-DF2 relaxed the structures, and r²SCAN+rVV10, optB88-vdW and BEEF-vdW are single points on those. These calculations missed our marks against measured monolayers, as their changes of work function are off by 69 to 87%, mostly too negative, and their energies are unchecked. A second, harder search of 55 random layers found a packing over 0.1 eV lower for 3 of them, by up to 0.3 eV (16%). It moved their changes of work function, which depend strongly on the packing, by about 0.14 eV (12%) on average, and by up to 1.6 eV."], "members": [{"member": "R = ethyl", "rev-vdW-DF2": -1.13, "r²SCAN+rVV10": -1.08, "optB88-vdW": -1.12, "BEEF-vdW": -1.02}, {"member": "R = butyl", "rev-vdW-DF2": -1.32, "r²SCAN+rVV10": -1.27, "optB88-vdW": -1.31, "BEEF-vdW": -1.23}, {"member": "R = 1H,1H,2H,2H-perfluorohexyl", "rev-vdW-DF2": 0.21, "r²SCAN+rVV10": 0.28, "optB88-vdW": 0.23, "BEEF-vdW": 0.31}, {"member": "R = pentafluorophenyl", "rev-vdW-DF2": 0.26, "r²SCAN+rVV10": 0.3, "optB88-vdW": 0.28, "BEEF-vdW": 0.38}, {"member": "R = phenyl", "rev-vdW-DF2": -0.68, "r²SCAN+rVV10": -0.6, "optB88-vdW": -0.68, "BEEF-vdW": -0.59}, {"member": "R = benzyl", "rev-vdW-DF2": -1.08, "r²SCAN+rVV10": -1.02, "optB88-vdW": -1.08, "BEEF-vdW": -0.99}, {"member": "R = octyl", "rev-vdW-DF2": -1.21, "r²SCAN+rVV10": -1.16, "optB88-vdW": -1.21, "BEEF-vdW": -1.12}, {"member": "R = 1H,1H,2H,2H-perfluorodecyl", "rev-vdW-DF2": 0.34, "r²SCAN+rVV10": 0.41, "optB88-vdW": 0.35, "BEEF-vdW": 0.45}, {"member": "R = 11-aminoundecyl", "rev-vdW-DF2": -0.91, "r²SCAN+rVV10": -0.85, "optB88-vdW": -0.9, "BEEF-vdW": -0.82}, {"member": "R = 11-hydroxyundecyl", "rev-vdW-DF2": -1.73, "r²SCAN+rVV10": -1.69, "optB88-vdW": -1.73, "BEEF-vdW": -1.64}, {"member": "R = undec-10-enyl", "rev-vdW-DF2": -1.04, "r²SCAN+rVV10": -0.98, "optB88-vdW": -1.04, "BEEF-vdW": -0.95}, {"member": "R = undecyl", "rev-vdW-DF2": -1.15, "r²SCAN+rVV10": -1.11, "optB88-vdW": -1.15, "BEEF-vdW": -1.07}, {"member": "R = 12,12,12-trifluorododecyl", "rev-vdW-DF2": -0.56, "r²SCAN+rVV10": -0.5, "optB88-vdW": -0.56, "BEEF-vdW": -0.48}, {"member": "R = biphenyl-4-yl", "rev-vdW-DF2": -0.71, "r²SCAN+rVV10": -0.63, "optB88-vdW": -0.71, "BEEF-vdW": -0.61}, {"member": "R = dodecyl", "rev-vdW-DF2": -1.19, "r²SCAN+rVV10": -1.14, "optB88-vdW": -1.18, "BEEF-vdW": -1.1}, {"member": "R = octadecyl", "rev-vdW-DF2": -1.18, "r²SCAN+rVV10": -1.13, "optB88-vdW": -1.18, "BEEF-vdW": -1.09}], "agreement": {"margin": 0.3, "all methods": {"on_each_member's_sign": {"agree": 14, "disagree": 0, "too_close_to_tell": 2}, "on_each_pair's_order": {"agree": 77, "disagree": 0, "too_close_to_tell": 43}}, "r²SCAN+rVV10 against rev-vdW-DF2": {"on_each_member's_sign": {"agree": 14, "disagree": 0, "too_close_to_tell": 2}, "on_each_pair's_order": {"agree": 77, "disagree": 0, "too_close_to_tell": 43}, "mean_difference": 0.0569, "mean_absolute_difference_as_percent_of_the_mean_size": 6.2, "mean_absolute_difference_in_changes_between_members_as_percent_of_their_mean_size": 2.3}, "optB88-vdW against rev-vdW-DF2": {"on_each_member's_sign": {"agree": 14, "disagree": 0, "too_close_to_tell": 2}, "on_each_pair's_order": {"agree": 77, "disagree": 0, "too_close_to_tell": 43}, "mean_difference": 0.00562, "mean_absolute_difference_as_percent_of_the_mean_size": 0.6, "mean_absolute_difference_in_changes_between_members_as_percent_of_their_mean_size": 1.1}, "BEEF-vdW against rev-vdW-DF2": {"on_each_member's_sign": {"agree": 14, "disagree": 0, "too_close_to_tell": 2}, "on_each_pair's_order": {"agree": 77, "disagree": 0, "too_close_to_tell": 43}, "mean_difference": 0.0944, "mean_absolute_difference_as_percent_of_the_mean_size": 10.3, "mean_absolute_difference_in_changes_between_members_as_percent_of_their_mean_size": 1.7}}}]}